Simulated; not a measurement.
{"series": "Thermal ALD on Ir(100) with B2H6", "what_changes": "the metal's precursor", "about": "These values are gathered from the members' own records, and the series may have further members that aren't given here. A pair of members is compared in the methods that have both. The methods disagree on it if two put it in opposite orders, each by more than any stated margin, and it's otherwise too close to tell if one is within that margin. Signs are counted likewise. A percentage is null where the mean size is within the margin. Agreement between methods doesn't show that they're right.", "quantities": [{"quantity": "the lowest temperature at which one dose of the precursor by itself leaves a C atom a nm² in broken ligands, in K", "methods_and_checks": ["Our own mean-field simulations of thermal ALD on one face of the film, every 25 °C from 50 to 650 °C, with rate constants from plane-wave DFT: rev-vdW-DF2's structures and vibrations, and each functional's single points. Doses are 10 Pa of the precursor for 2 s and 100 Pa of each co-reactant for 10 s. optB88-vdW is close kin to rev-vdW-DF2, and RPBE has no dispersion, which can give a molecule a false barrier to landing. The model has only the film's own surface and buries free carbon only where a quantity says so, so it can miss the decomposition that ends a real window. It assumes that by-products never return, so that an uphill cycle can run, that a dose of Si or B limits itself, and that just one layer of a compound film can react in a cycle, and mixes freely. It also assumes that H and a co-reactant's own species don't crowd the precursor's, though in DFT's layers they do. Many windows rest on that, so a note gives rev-vdW-DF2's value with shared crowding where it differs. Each cycle has its own list of steps, whose choice can change a carbon-bearing precursor's growth hundreds of times, and decide whether there is any. A full layer can jam, since a step's products need their whole size in it, which can give a false lack of growth. Growth can be very sensitive to those sizes: making one residue 7% smaller cut one cycle's a hundredfold, and giving fragments that differ only in H their own sizes, in place of one, moved some onsets by over 200 K, in several functionals alike. Growth counts as the film's where it's near its composition, the precursor doesn't go on depositing with its residues, and no one foreign solid stays favoured, with over one atom a nm² of its foreign elements on the face, through all the doses (in unlimited growth, the precursor's) of the last cycle, or of most of the last ones where they swing. One usually is after some dose, so a real film may be impure. Growth doesn't count as self-limited where a longer dose of the precursor, or of a co-reactant with Al or Zn, was found to raise the deposit steeply, to several layers. All four functionals put every checked deposition from a halide, a carbonyl or RuO4 too far uphill, by about half of its enthalpy's mean size, so a lack of growth, or etching, may be false even where they agree. This model missed our pass mark against published processes (70% of each outcome right, and temperatures within 50 K, better than guessing their median and 75% in order). So did an earlier version, whose cases guided its changes. It ran at its own doses, on flat faces, and is fitted to no case, but wasn't built blind to any. Growth counted, self-limited or not, at any temperature that the paper tried, unless one foreign solid stayed favoured. The figures are rev-vdW-DF2's. Its new cases are too few for a pass. Of 6 processes that grew the metal, it grew it in 3, but all of those are just old cases with one more dose. In 6 that grew an oxide or a nitride, it grew no metal, but nothing else either. For 7 precursors, its temperatures of decomposition were a mean 219 K from the published ones (42% of the absolute temperature; +162 K with its sign), or 120 K (23%; +40 K) if their carbon can become graphite, against 85 K for guessing their median. Many of the published ones are only upper bounds, and one is disputed. On the old cases, which are no test of the changes, it grew the metal in 19 of the 24 that did (RPBE in 4, and rev-vdW-DF2 in 2 if every adsorbate crowds every other), and wrongly in 3 of the 11 that didn't. It was off by 78 K (16%; +58 K) in 18 lowest reported temperatures of growth, against 47 K for guessing, and by 267 K (50%; +255 K) in 8 of decomposition, or 126 K (24%; +37 K) with graphite, against 86 K. Temperatures outside 50 to 650 °C count as those ends, and without graphite 9 of the 15 precursors didn't decompose below 650 °C. Most of the processes that grew the metal burn the ligands of Ru, Rh or Ir, and none confirms the model's growth from a chloride, or of a silicide or an aluminide. The model also missed our pass mark on published processes for Co, Cu, Ni, Pt, W and four nitrides, with no silicide or aluminide among them. They were listed beforehand, but the model was then changed after runs on closely related cycles, and a few weren't calculated. In rev-vdW-DF2 it grew the metal in 13 of 15 that did (7 if every adsorbate crowds every other, and 4 in RPBE), though two of those were only a Cu precursor's own decomposition. The count stayed at 13 until more of nitrogen's steps were added, which made it 14, but that came after these results had been seen, so the gain is no test. It grew the metal in just 2 of 12 more that had been set aside as poorer tests. It grew a conducting nitride in 2 of 10 that did, and only from 450 °C. Of 28 that gave an oxide, another nitride or nothing, it wrongly grew the conductor in 11 (4 with that crowding), and nothing in 14. With O₂ or O₃ as the only co-reactant, all 12 processes of Co, Cu, Ni and W really gave oxides, but it gave the metal in 7. It was off by a mean 122 K (23% of the absolute temperature; +89 K with its sign) in 11 lowest reported temperatures of growth, most of all on the nitrides, against 79 K for guessing their median. In 11 temperatures of decomposition, many only bounds and none on Cu or Ni, it was off by 264 K (51%; +264 K), or 135 K (26%; +84 K) with graphite, against 66 K. Those figures count as 650 °C the 2 that didn't grow below that, and the 7 that didn't decompose (1 with graphite)."], "members": [{"member": "Ir(C2H4)2(acac)", "note": "Perhaps lower in rev-vdW-DF2, r²SCAN+rVV10, optB88-vdW and RPBE. As the precursor lands, a ligand already lets go of much of its hold on the metal, so its binding includes that, and its first barriers aren't those of the whole molecule. Whether a search finds such a form is partly chance, and can make similar precursors' binding differ by over 2 eV. The precursor's carbon has no sink in the model's main runs, so any that stays shuts the face, and limits the growth by assumption. A lack of deposition by the precursor alone, or a window's upper end, is therefore no sign that it's stable. In the other limit, if its carbon can also become graphite with no barrier, which may be too easy, the precursor alone first goes on depositing at 175 °C in rev-vdW-DF2. Only bare C atoms and chains become graphite, so any other fragments can jam the face, and delay that by over 100 K.", "rev-vdW-DF2": 323.0, "r²SCAN+rVV10": 323.0, "optB88-vdW": 323.0, "RPBE": 323.0}, {"member": "Ir(acac)(CO)2", "note": "Perhaps lower in rev-vdW-DF2, r²SCAN+rVV10, optB88-vdW and RPBE. The precursor's carbon has no sink in the model's main runs, so any that stays shuts the face, and limits the growth by assumption. A lack of deposition by the precursor alone, or a window's upper end, is therefore no sign that it's stable. In the other limit, if its carbon can also become graphite with no barrier, which may be too easy, the precursor alone first goes on depositing at 175 °C in rev-vdW-DF2. Only bare C atoms and chains become graphite, so any other fragments can jam the face, and delay that by over 100 K.", "rev-vdW-DF2": 323.0, "r²SCAN+rVV10": 323.0, "optB88-vdW": 323.0, "RPBE": 323.0}, {"member": "Ir(acac)3", "note": "None up to 923 K in RPBE. Perhaps lower in rev-vdW-DF2, r²SCAN+rVV10 and optB88-vdW. The precursor's carbon has no sink in the model's main runs, so any that stays shuts the face, and limits the growth by assumption. A lack of deposition by the precursor alone, or a window's upper end, is therefore no sign that it's stable. In the other limit, if its carbon can also become graphite with no barrier, which may be too easy, the precursor alone first goes on depositing at 250 °C in rev-vdW-DF2. Only bare C atoms and chains become graphite, so any other fragments can jam the face, and delay that by over 100 K. Near or below the simulated amounts of C*, DFT's layers rebuild the face or react, so their saturation is unsure, and a real face may go on reacting.", "rev-vdW-DF2": 323.0, "r²SCAN+rVV10": 323.0, "optB88-vdW": 323.0}, {"member": "Ir(hfac)(CO)2", "note": "Perhaps lower in rev-vdW-DF2, r²SCAN+rVV10, optB88-vdW and RPBE. The precursor's carbon has no sink in the model's main runs, so any that stays shuts the face, and limits the growth by assumption. A lack of deposition by the precursor alone, or a window's upper end, is therefore no sign that it's stable. In the other limit, if its carbon can also become graphite with no barrier, which may be too easy, the precursor alone still stops up to 650 °C in rev-vdW-DF2. Other residues, or fragments that don't reach bare C, can still shut the face, so that is no sign of stability either.", "rev-vdW-DF2": 323.0, "r²SCAN+rVV10": 323.0, "optB88-vdW": 323.0, "RPBE": 323.0}], "agreement": {"margin": 25.0, "all methods but RPBE": {"on_each_member's_sign": {"agree": 4, "disagree": 0}, "on_each_pair's_order": {"agree": 0, "disagree": 0, "too_close_to_tell": 6}}, "all methods": {"on_each_member's_sign": {"agree": 4, "disagree": 0}, "on_each_pair's_order": {"agree": 0, "disagree": 0, "too_close_to_tell": 6}}, "r²SCAN+rVV10 against rev-vdW-DF2": {"on_each_member's_sign": {"agree": 4, "disagree": 0}, "on_each_pair's_order": {"agree": 0, "disagree": 0, "too_close_to_tell": 6}, "mean_difference": 0.0, "mean_absolute_difference_as_percent_of_the_mean_size": 0.0, "mean_absolute_difference_in_changes_between_members_as_percent_of_their_mean_size": null}, "optB88-vdW against rev-vdW-DF2": {"on_each_member's_sign": {"agree": 4, "disagree": 0}, "on_each_pair's_order": {"agree": 0, "disagree": 0, "too_close_to_tell": 6}, "mean_difference": 0.0, "mean_absolute_difference_as_percent_of_the_mean_size": 0.0, "mean_absolute_difference_in_changes_between_members_as_percent_of_their_mean_size": null}, "RPBE against rev-vdW-DF2": {"on_each_member's_sign": {"agree": 3, "disagree": 0}, "on_each_pair's_order": {"agree": 0, "disagree": 0, "too_close_to_tell": 3}, "mean_difference": 0.0, "mean_absolute_difference_as_percent_of_the_mean_size": 0.0, "mean_absolute_difference_in_changes_between_members_as_percent_of_their_mean_size": null}}}, {"quantity": "the lowest temperature at which the precursor by itself goes on depositing if its carbon can also become graphite with no barrier, in K", "methods_and_checks": ["Our own mean-field simulations of thermal ALD on one face of the film, every 25 °C from 50 to 650 °C, with rate constants from plane-wave DFT: rev-vdW-DF2's structures and vibrations, and each functional's single points. Doses are 10 Pa of the precursor for 2 s and 100 Pa of each co-reactant for 10 s. optB88-vdW is close kin to rev-vdW-DF2, and RPBE has no dispersion, which can give a molecule a false barrier to landing. The model has only the film's own surface and buries free carbon only where a quantity says so, so it can miss the decomposition that ends a real window. It assumes that by-products never return, so that an uphill cycle can run, that a dose of Si or B limits itself, and that just one layer of a compound film can react in a cycle, and mixes freely. It also assumes that H and a co-reactant's own species don't crowd the precursor's, though in DFT's layers they do. Many windows rest on that, so a note gives rev-vdW-DF2's value with shared crowding where it differs. Each cycle has its own list of steps, whose choice can change a carbon-bearing precursor's growth hundreds of times, and decide whether there is any. A full layer can jam, since a step's products need their whole size in it, which can give a false lack of growth. Growth can be very sensitive to those sizes: making one residue 7% smaller cut one cycle's a hundredfold, and giving fragments that differ only in H their own sizes, in place of one, moved some onsets by over 200 K, in several functionals alike. Growth counts as the film's where it's near its composition, the precursor doesn't go on depositing with its residues, and no one foreign solid stays favoured, with over one atom a nm² of its foreign elements on the face, through all the doses (in unlimited growth, the precursor's) of the last cycle, or of most of the last ones where they swing. One usually is after some dose, so a real film may be impure. Growth doesn't count as self-limited where a longer dose of the precursor, or of a co-reactant with Al or Zn, was found to raise the deposit steeply, to several layers. All four functionals put every checked deposition from a halide, a carbonyl or RuO4 too far uphill, by about half of its enthalpy's mean size, so a lack of growth, or etching, may be false even where they agree. This model missed our pass mark against published processes (70% of each outcome right, and temperatures within 50 K, better than guessing their median and 75% in order). So did an earlier version, whose cases guided its changes. It ran at its own doses, on flat faces, and is fitted to no case, but wasn't built blind to any. Growth counted, self-limited or not, at any temperature that the paper tried, unless one foreign solid stayed favoured. The figures are rev-vdW-DF2's. Its new cases are too few for a pass. Of 6 processes that grew the metal, it grew it in 3, but all of those are just old cases with one more dose. In 6 that grew an oxide or a nitride, it grew no metal, but nothing else either. For 7 precursors, its temperatures of decomposition were a mean 219 K from the published ones (42% of the absolute temperature; +162 K with its sign), or 120 K (23%; +40 K) if their carbon can become graphite, against 85 K for guessing their median. Many of the published ones are only upper bounds, and one is disputed. On the old cases, which are no test of the changes, it grew the metal in 19 of the 24 that did (RPBE in 4, and rev-vdW-DF2 in 2 if every adsorbate crowds every other), and wrongly in 3 of the 11 that didn't. It was off by 78 K (16%; +58 K) in 18 lowest reported temperatures of growth, against 47 K for guessing, and by 267 K (50%; +255 K) in 8 of decomposition, or 126 K (24%; +37 K) with graphite, against 86 K. Temperatures outside 50 to 650 °C count as those ends, and without graphite 9 of the 15 precursors didn't decompose below 650 °C. Most of the processes that grew the metal burn the ligands of Ru, Rh or Ir, and none confirms the model's growth from a chloride, or of a silicide or an aluminide. The model also missed our pass mark on published processes for Co, Cu, Ni, Pt, W and four nitrides, with no silicide or aluminide among them. They were listed beforehand, but the model was then changed after runs on closely related cycles, and a few weren't calculated. In rev-vdW-DF2 it grew the metal in 13 of 15 that did (7 if every adsorbate crowds every other, and 4 in RPBE), though two of those were only a Cu precursor's own decomposition. The count stayed at 13 until more of nitrogen's steps were added, which made it 14, but that came after these results had been seen, so the gain is no test. It grew the metal in just 2 of 12 more that had been set aside as poorer tests. It grew a conducting nitride in 2 of 10 that did, and only from 450 °C. Of 28 that gave an oxide, another nitride or nothing, it wrongly grew the conductor in 11 (4 with that crowding), and nothing in 14. With O₂ or O₃ as the only co-reactant, all 12 processes of Co, Cu, Ni and W really gave oxides, but it gave the metal in 7. It was off by a mean 122 K (23% of the absolute temperature; +89 K with its sign) in 11 lowest reported temperatures of growth, most of all on the nitrides, against 79 K for guessing their median. In 11 temperatures of decomposition, many only bounds and none on Cu or Ni, it was off by 264 K (51%; +264 K), or 135 K (26%; +84 K) with graphite, against 66 K. Those figures count as 650 °C the 2 that didn't grow below that, and the 7 that didn't decompose (1 with graphite)."], "members": [{"member": "Ir(C2H4)2(acac)", "note": "No temperature can be given in RPBE. With shared crowding, 473 K. As the precursor lands, a ligand already lets go of much of its hold on the metal, so its binding includes that, and its first barriers aren't those of the whole molecule. Whether a search finds such a form is partly chance, and can make similar precursors' binding differ by over 2 eV. The precursor's carbon has no sink in the model's main runs, so any that stays shuts the face, and limits the growth by assumption. A lack of deposition by the precursor alone, or a window's upper end, is therefore no sign that it's stable. In the other limit, if its carbon can also become graphite with no barrier, which may be too easy, the precursor alone first goes on depositing at 175 °C in rev-vdW-DF2. Only bare C atoms and chains become graphite, so any other fragments can jam the face, and delay that by over 100 K.", "rev-vdW-DF2": 448.0, "r²SCAN+rVV10": 448.0, "optB88-vdW": 448.0}, {"member": "Ir(acac)(CO)2", "note": "With shared crowding, 473 K. The precursor's carbon has no sink in the model's main runs, so any that stays shuts the face, and limits the growth by assumption. A lack of deposition by the precursor alone, or a window's upper end, is therefore no sign that it's stable. In the other limit, if its carbon can also become graphite with no barrier, which may be too easy, the precursor alone first goes on depositing at 175 °C in rev-vdW-DF2. Only bare C atoms and chains become graphite, so any other fragments can jam the face, and delay that by over 100 K.", "rev-vdW-DF2": 448.0, "r²SCAN+rVV10": 448.0, "optB88-vdW": 473.0, "RPBE": 448.0}, {"member": "Ir(acac)3", "note": "No temperature can be given in RPBE. With shared crowding, 498 K. The precursor's carbon has no sink in the model's main runs, so any that stays shuts the face, and limits the growth by assumption. A lack of deposition by the precursor alone, or a window's upper end, is therefore no sign that it's stable. In the other limit, if its carbon can also become graphite with no barrier, which may be too easy, the precursor alone first goes on depositing at 250 °C in rev-vdW-DF2. Only bare C atoms and chains become graphite, so any other fragments can jam the face, and delay that by over 100 K. Near or below the simulated amounts of C*, DFT's layers rebuild the face or react, so their saturation is unsure, and a real face may go on reacting.", "rev-vdW-DF2": 523.0, "r²SCAN+rVV10": 548.0, "optB88-vdW": 523.0}, {"member": "Ir(hfac)(CO)2", "note": "No temperature can be given in rev-vdW-DF2, r²SCAN+rVV10, optB88-vdW and RPBE. The precursor's carbon has no sink in the model's main runs, so any that stays shuts the face, and limits the growth by assumption. A lack of deposition by the precursor alone, or a window's upper end, is therefore no sign that it's stable. In the other limit, if its carbon can also become graphite with no barrier, which may be too easy, the precursor alone still stops up to 650 °C in rev-vdW-DF2. Other residues, or fragments that don't reach bare C, can still shut the face, so that is no sign of stability either."}], "agreement": {"margin": 25.0, "all methods but RPBE": {"on_each_member's_sign": {"agree": 3, "disagree": 0}, "on_each_pair's_order": {"agree": 2, "disagree": 0, "too_close_to_tell": 1}}, "all methods": {"on_each_member's_sign": {"agree": 3, "disagree": 0}, "on_each_pair's_order": {"agree": 2, "disagree": 0, "too_close_to_tell": 1}}, "r²SCAN+rVV10 against rev-vdW-DF2": {"on_each_member's_sign": {"agree": 3, "disagree": 0}, "on_each_pair's_order": {"agree": 2, "disagree": 0, "too_close_to_tell": 1}, "mean_difference": 8.33, "mean_absolute_difference_as_percent_of_the_mean_size": 1.8, "mean_absolute_difference_in_changes_between_members_as_percent_of_their_mean_size": 33.3}, "optB88-vdW against rev-vdW-DF2": {"on_each_member's_sign": {"agree": 3, "disagree": 0}, "on_each_pair's_order": {"agree": 2, "disagree": 0, "too_close_to_tell": 1}, "mean_difference": 8.33, "mean_absolute_difference_as_percent_of_the_mean_size": 1.8, "mean_absolute_difference_in_changes_between_members_as_percent_of_their_mean_size": 33.3}}}, {"quantity": "the width of the film's window of self-limited growth up to 400 °C, in K (25 for each temperature in it)", "methods_and_checks": ["Our own mean-field simulations of thermal ALD on one face of the film, every 25 °C from 50 to 650 °C, with rate constants from plane-wave DFT: rev-vdW-DF2's structures and vibrations, and each functional's single points. Doses are 10 Pa of the precursor for 2 s and 100 Pa of each co-reactant for 10 s. optB88-vdW is close kin to rev-vdW-DF2, and RPBE has no dispersion, which can give a molecule a false barrier to landing. The model has only the film's own surface and buries free carbon only where a quantity says so, so it can miss the decomposition that ends a real window. It assumes that by-products never return, so that an uphill cycle can run, that a dose of Si or B limits itself, and that just one layer of a compound film can react in a cycle, and mixes freely. It also assumes that H and a co-reactant's own species don't crowd the precursor's, though in DFT's layers they do. Many windows rest on that, so a note gives rev-vdW-DF2's value with shared crowding where it differs. Each cycle has its own list of steps, whose choice can change a carbon-bearing precursor's growth hundreds of times, and decide whether there is any. A full layer can jam, since a step's products need their whole size in it, which can give a false lack of growth. Growth can be very sensitive to those sizes: making one residue 7% smaller cut one cycle's a hundredfold, and giving fragments that differ only in H their own sizes, in place of one, moved some onsets by over 200 K, in several functionals alike. Growth counts as the film's where it's near its composition, the precursor doesn't go on depositing with its residues, and no one foreign solid stays favoured, with over one atom a nm² of its foreign elements on the face, through all the doses (in unlimited growth, the precursor's) of the last cycle, or of most of the last ones where they swing. One usually is after some dose, so a real film may be impure. Growth doesn't count as self-limited where a longer dose of the precursor, or of a co-reactant with Al or Zn, was found to raise the deposit steeply, to several layers. All four functionals put every checked deposition from a halide, a carbonyl or RuO4 too far uphill, by about half of its enthalpy's mean size, so a lack of growth, or etching, may be false even where they agree. This model missed our pass mark against published processes (70% of each outcome right, and temperatures within 50 K, better than guessing their median and 75% in order). So did an earlier version, whose cases guided its changes. It ran at its own doses, on flat faces, and is fitted to no case, but wasn't built blind to any. Growth counted, self-limited or not, at any temperature that the paper tried, unless one foreign solid stayed favoured. The figures are rev-vdW-DF2's. Its new cases are too few for a pass. Of 6 processes that grew the metal, it grew it in 3, but all of those are just old cases with one more dose. In 6 that grew an oxide or a nitride, it grew no metal, but nothing else either. For 7 precursors, its temperatures of decomposition were a mean 219 K from the published ones (42% of the absolute temperature; +162 K with its sign), or 120 K (23%; +40 K) if their carbon can become graphite, against 85 K for guessing their median. Many of the published ones are only upper bounds, and one is disputed. On the old cases, which are no test of the changes, it grew the metal in 19 of the 24 that did (RPBE in 4, and rev-vdW-DF2 in 2 if every adsorbate crowds every other), and wrongly in 3 of the 11 that didn't. It was off by 78 K (16%; +58 K) in 18 lowest reported temperatures of growth, against 47 K for guessing, and by 267 K (50%; +255 K) in 8 of decomposition, or 126 K (24%; +37 K) with graphite, against 86 K. Temperatures outside 50 to 650 °C count as those ends, and without graphite 9 of the 15 precursors didn't decompose below 650 °C. Most of the processes that grew the metal burn the ligands of Ru, Rh or Ir, and none confirms the model's growth from a chloride, or of a silicide or an aluminide. The model also missed our pass mark on published processes for Co, Cu, Ni, Pt, W and four nitrides, with no silicide or aluminide among them. They were listed beforehand, but the model was then changed after runs on closely related cycles, and a few weren't calculated. In rev-vdW-DF2 it grew the metal in 13 of 15 that did (7 if every adsorbate crowds every other, and 4 in RPBE), though two of those were only a Cu precursor's own decomposition. The count stayed at 13 until more of nitrogen's steps were added, which made it 14, but that came after these results had been seen, so the gain is no test. It grew the metal in just 2 of 12 more that had been set aside as poorer tests. It grew a conducting nitride in 2 of 10 that did, and only from 450 °C. Of 28 that gave an oxide, another nitride or nothing, it wrongly grew the conductor in 11 (4 with that crowding), and nothing in 14. With O₂ or O₃ as the only co-reactant, all 12 processes of Co, Cu, Ni and W really gave oxides, but it gave the metal in 7. It was off by a mean 122 K (23% of the absolute temperature; +89 K with its sign) in 11 lowest reported temperatures of growth, most of all on the nitrides, against 79 K for guessing their median. In 11 temperatures of decomposition, many only bounds and none on Cu or Ni, it was off by 264 K (51%; +264 K), or 135 K (26%; +84 K) with graphite, against 66 K. Those figures count as 650 °C the 2 that didn't grow below that, and the 7 that didn't decompose (1 with graphite)."], "members": [{"member": "Ir(C2H4)2(acac)", "note": "As the precursor lands, a ligand already lets go of much of its hold on the metal, so its binding includes that, and its first barriers aren't those of the whole molecule. Whether a search finds such a form is partly chance, and can make similar precursors' binding differ by over 2 eV. The precursor's carbon has no sink in the model's main runs, so any that stays shuts the face, and limits the growth by assumption. A lack of deposition by the precursor alone, or a window's upper end, is therefore no sign that it's stable. In the other limit, if its carbon can also become graphite with no barrier, which may be too easy, the precursor alone first goes on depositing at 175 °C in rev-vdW-DF2. Only bare C atoms and chains become graphite, so any other fragments can jam the face, and delay that by over 100 K. Near or below the simulated amounts of B*, DFT's layers rebuild the face or react, so their saturation is unsure, and a real face may go on reacting.", "rev-vdW-DF2": 0.0, "r²SCAN+rVV10": 0.0, "optB88-vdW": 0.0, "RPBE": 0.0}, {"member": "Ir(acac)(CO)2", "note": "The precursor's carbon has no sink in the model's main runs, so any that stays shuts the face, and limits the growth by assumption. A lack of deposition by the precursor alone, or a window's upper end, is therefore no sign that it's stable. In the other limit, if its carbon can also become graphite with no barrier, which may be too easy, the precursor alone first goes on depositing at 175 °C in rev-vdW-DF2. Only bare C atoms and chains become graphite, so any other fragments can jam the face, and delay that by over 100 K. Near or below the simulated amounts of B*, DFT's layers rebuild the face or react, so their saturation is unsure, and a real face may go on reacting.", "rev-vdW-DF2": 0.0, "r²SCAN+rVV10": 0.0, "optB88-vdW": 0.0, "RPBE": 0.0}, {"member": "Ir(acac)3", "note": "The precursor's carbon has no sink in the model's main runs, so any that stays shuts the face, and limits the growth by assumption. A lack of deposition by the precursor alone, or a window's upper end, is therefore no sign that it's stable. In the other limit, if its carbon can also become graphite with no barrier, which may be too easy, the precursor alone first goes on depositing at 250 °C in rev-vdW-DF2. Only bare C atoms and chains become graphite, so any other fragments can jam the face, and delay that by over 100 K. Near or below the simulated amounts of B* and C*, DFT's layers rebuild the face or react, so their saturation is unsure, and a real face may go on reacting.", "rev-vdW-DF2": 0.0, "r²SCAN+rVV10": 0.0, "optB88-vdW": 0.0, "RPBE": 0.0}, {"member": "Ir(hfac)(CO)2", "note": "The precursor's carbon has no sink in the model's main runs, so any that stays shuts the face, and limits the growth by assumption. A lack of deposition by the precursor alone, or a window's upper end, is therefore no sign that it's stable. In the other limit, if its carbon can also become graphite with no barrier, which may be too easy, the precursor alone still stops up to 650 °C in rev-vdW-DF2. Other residues, or fragments that don't reach bare C, can still shut the face, so that is no sign of stability either. Near or below the simulated amounts of B*, DFT's layers rebuild the face or react, so their saturation is unsure, and a real face may go on reacting.", "rev-vdW-DF2": 0.0, "r²SCAN+rVV10": 0.0, "optB88-vdW": 0.0, "RPBE": 0.0}, {"member": "IrF6", "note": "With shared crowding, 0 K. At 350 °C rev-vdW-DF2 favours solid IrF3 after IrF6, by 0.03 eV an atom; and B after B2H6, by 2.92 eV an atom. The model keeps such atoms on top, for another dose to remove, so a real film may be less pure, or that solid. IrF4 leaves as fast as its vapour pressure in the model allows at 50 °C in r²SCAN+rVV10. That rate is an upper bound, and the pressure can be several powers of ten off, so any etching, onset or end of growth there is unsure. Up to 400 °C the film is etched as IrF4 in only some functionals (325 to 400 °C in RPBE), so that may be their error. Near or below the simulated amounts of B*, DFT's layers rebuild the face or react, so their saturation is unsure, and a real face may go on reacting.", "rev-vdW-DF2": 150.0, "r²SCAN+rVV10": 100.0, "optB88-vdW": 150.0, "RPBE": 25.0}], "agreement": {"margin": 25.0, "all methods but RPBE": {"on_each_member's_sign": {"agree": 1, "disagree": 0, "too_close_to_tell": 4}, "on_each_pair's_order": {"agree": 4, "disagree": 0, "too_close_to_tell": 6}}, "all methods": {"on_each_member's_sign": {"agree": 0, "disagree": 0, "too_close_to_tell": 5}, "on_each_pair's_order": {"agree": 0, "disagree": 0, "too_close_to_tell": 10}}, "r²SCAN+rVV10 against rev-vdW-DF2": {"on_each_member's_sign": {"agree": 1, "disagree": 0, "too_close_to_tell": 4}, "on_each_pair's_order": {"agree": 4, "disagree": 0, "too_close_to_tell": 6}, "mean_difference": -10.0, "mean_absolute_difference_as_percent_of_the_mean_size": 33.3, "mean_absolute_difference_in_changes_between_members_as_percent_of_their_mean_size": 33.3}, "optB88-vdW against rev-vdW-DF2": {"on_each_member's_sign": {"agree": 1, "disagree": 0, "too_close_to_tell": 4}, "on_each_pair's_order": {"agree": 4, "disagree": 0, "too_close_to_tell": 6}, "mean_difference": 0.0, "mean_absolute_difference_as_percent_of_the_mean_size": 0.0, "mean_absolute_difference_in_changes_between_members_as_percent_of_their_mean_size": 0.0}, "RPBE against rev-vdW-DF2": {"on_each_member's_sign": {"agree": 0, "disagree": 0, "too_close_to_tell": 5}, "on_each_pair's_order": {"agree": 0, "disagree": 0, "too_close_to_tell": 10}, "mean_difference": -25.0, "mean_absolute_difference_as_percent_of_the_mean_size": 83.3, "mean_absolute_difference_in_changes_between_members_as_percent_of_their_mean_size": 83.3}}}]}